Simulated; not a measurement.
{"property": "nucleation of a metal on a surface: a small cluster, flat against heaped", "metal": "Ti", "atoms": 6, "substrate": "monolayer WSe₂", "series": ["Ti clusters on monolayer WSe₂, by the number of atoms", "Clusters of 6 atoms on monolayer WSe₂, by the metal", "Clusters of 6 Ti atoms, by the substrate"], "slab": "It's one free-standing layer. Its cell has 48 atoms.", "method": "Plane-wave PAW DFT, with a dipole correction, a 2×2 k-mesh and 0.03 eV of Gaussian smearing, from which the energies are extrapolated to none. r²SCAN+rVV10 (cutoff 450 eV) chose the structures. PBEsol (420 eV) and rev-vdW-DF2 (420 eV) relaxed those again wherever they give a value, with no wider search. Each of these has its own lattice constant. HSE06+D3(BJ) (420 eV) gives single points on r²SCAN+rVV10's structures. In the DFT code each final energy had a search for lower electronic states with collinear spins, which doesn't try every magnetic order. There is no spin–orbit, zero-point or thermal term, and no vibrations were calculated. The free atom is in each method's lowest state, which needn't be the real atom's.", "search": "The learned potentials PET-MAD-S v1.6.0 and PET-OMat-S v1.0.0 (with D3) and a third one relaxed 490 random, grown and altered starts, and any that split or came within 4.3 Å of its periodic image was dropped. r²SCAN+rVV10 at 450 eV on a 1×1 k-mesh shifted off Γ began to relax 24 of their low structures, and went on with 8, of which 4 had the full settings. A potential also chose some of the relaxations' steps, but every structure here ends on DFT's own forces (at most 0.06 eV/Å, or 0.08 in the other relaxed methods).", "definitions": "A cluster is heaped if an atom sits on top of others, or stands over 1.2 Å above one and clearly further from the slab, so an upright one counts. Any other is called flat, and can be tilted, puckered or even three-dimensional. Either may be a saddle. One under which a bond of the slab has parted counts apart, as reacted. Reactions, alloying and defects weren't searched for. But for their difference, the energies are of the lower of flat and heaped, and a positive binding is a gain.", "known_errors": "This method missed our own marks against measurements. In r²SCAN+rVV10, dimers' binding on metals had a median error of 47% (0.09 eV; always guessing the measured median gives 34%), too strong in 6 of 14, with the right sign in 10 of 11 changes over 0.1 eV. Lone atoms' binding, nearly all on metals, had a median error of 26% (0.53 eV; always guessing the measured median gives 15%), too strong in 21 of 26, with the right sign in 48 of 62 changes over 0.1 eV. Whether the flat cluster of six is the lower gave the observed wetting in 50 of 59 pairs, and wrongly said 'wets' in 9 and 'does not wet' in 0, while guessing that metals alone are wetted gets 50. No nitride, silica or passivated face was among these. A search of twice the effort from another seed, on 25 random pairs of this sort, ended over 0.1 eV lower for 8 of 129 structures and as much higher for 1 (by at most 1.2 eV, or 11% of that one's binding against free atoms). It found 6 forms that the first hadn't, and missed 3. With a denser mesh (and a metal one layer thicker) or a wider sheet, the binding per atom of 12 clusters of four against free atoms moved by at most 0.09 eV (2%). Heaped less flat moved by at most 0.11 eV (10% of its mean size), but for one case whose new search missed the lowest heap, by 2.0 eV.", "doubts": ["Some of these results are doubtful; see the notes after them."], "note": "Its flat form's atoms differ in height by 1.2 Å, so that form isn't a level layer.", "energies_eV": {"heaped less flat, for the whole cluster (positive if flat is lower)": {"r²SCAN+rVV10": -1.31, "PBEsol": -1.05, "rev-vdW-DF2": -1.08, "HSE06+D3(BJ)": -1.05}, "binding per atom, against lone adatoms": {"r²SCAN+rVV10": 1.43, "HSE06+D3(BJ)": 1.24}, "binding of the last atom, against a lone adatom": {"r²SCAN+rVV10": 1.97}, "energy per atom over the bulk metal": {"r²SCAN+rVV10": 1.9, "PBEsol": 1.88, "rev-vdW-DF2": 1.84}, "binding per atom, against free atoms": {"r²SCAN+rVV10": 2.97, "PBEsol": 3.95, "rev-vdW-DF2": 3.54, "HSE06+D3(BJ)": 2.79}, "binding against two clusters, of 4 and 2 atoms": {"r²SCAN+rVV10": 2.85, "PBEsol": 3.24, "rev-vdW-DF2": 3.14, "HSE06+D3(BJ)": 2.47}, "binding against two clusters, of 3 and 3 atoms": {"r²SCAN+rVV10": 1.94, "PBEsol": 1.41, "rev-vdW-DF2": 1.69}}, "agreement_on_the_sign": {"heaped less flat, for the whole cluster (positive if flat is lower)": "all 4 methods agree", "binding per atom, against lone adatoms": "all 4 methods agree"}, "reacted_over_the_lowest_intact_in_r²SCAN+rVV10_eV": -1.69, "structures_in_r²SCAN+rVV10": {"surface_cell_ang": [[13.2, 0.0], [6.6, 11.43]], "flat": {"shape": "three-dimensional", "raised_atoms": 0, "distances_between_neighbours_ang": [2.35, 2.46, 2.51, 2.58, 2.74, 2.75, 2.86, 2.87, 2.92, 3.23], "each_atom's_nearest_in_the_slab_ang": ["Se 2.73", "Se 2.57", "Se 2.40, Se 2.58, Se 2.67", "Se 2.50", "Se 2.42, Se 2.42, Se 2.52", "Se 2.47, Se 2.54, Se 2.80"], "heights_over_the_clean_slab's_highest_atom_but_H_ang": [2.79, 2.35, 1.7, 2.39, 1.55, 1.7], "largest_move_of_a_slab_atom_but_H_ang": 0.29, "bader_charge_e": 3.01, "atoms'_Hirshfeld_moments_muB": [0.3, -1.0, 1.8, -0.8, 0.0, 1.1], "moment_of_the_cell_muB": 2.0, "highest_filled_and_lowest_empty_level_on_the_mesh_from_the_vacuum_eV": [-3.57, -3.34], "binding_within_the_cluster_lifted_off_and_frozen_eV": 10.66, "binding_of_that_frozen_cluster_to_the_slab_eV": 5.87, "distance_to_its_periodic_image_ang": 8.6, "atoms_from_its_middle_ang": ["Ti 0.14 0.22 0.71", "Ti 0.14 -2.25 0.27", "Ti 2.55 -0.87 -0.38", "Ti -2.03 -0.87 0.31", "Ti 1.06 1.99 -0.53", "Ti -1.85 1.78 -0.38"], "nearest_slab_atoms_ang": ["Se 0.92 0.00 -1.90", "Se -0.51 3.13 -1.98", "Se -2.20 -0.09 -2.06", "Se 2.80 2.98 -2.06", "Se -0.54 -2.76 -2.15", "Se 2.77 -2.81 -2.06", "Se 4.43 0.09 -2.02", "Se -3.80 2.91 -2.04", "W 1.11 1.94 -3.74", "W -2.10 1.96 -3.70", "W 2.73 -0.83 -3.72"]}, "heaped": {"shape": "three-dimensional", "raised_atoms": 2, "distances_between_neighbours_ang": [2.41, 2.47, 2.67, 2.67, 2.71, 2.71, 2.79, 2.93, 2.93, 3.04, 3.04], "each_atom's_nearest_in_the_slab_ang": ["Se 4.07", "Se 2.47, Se 2.54, Se 2.76", "Se 3.76", "Se 2.46, Se 2.65, Se 2.65", "Se 2.47, Se 2.54, Se 2.76", "Se 2.45, Se 2.45, Se 2.69"], "heights_over_the_clean_slab's_highest_atom_but_H_ang": [3.73, 3.73, 1.71, 1.65], "largest_move_of_a_slab_atom_but_H_ang": 0.24, "bader_charge_e": 2.69, "atoms'_Hirshfeld_moments_muB": [0.5, -0.6, -0.9, 1.6, -0.6, 1.5], "moment_of_the_cell_muB": 2.0, "highest_filled_and_lowest_empty_level_on_the_mesh_from_the_vacuum_eV": [-3.34, -3.08], "binding_within_the_cluster_lifted_off_and_frozen_eV": 12.72, "binding_of_that_frozen_cluster_to_the_slab_eV": 5.12, "distance_to_its_periodic_image_ang": 9.0, "atoms_from_its_middle_ang": ["Ti 1.08 0.63 1.34", "Ti -0.69 1.21 -0.63", "Ti -1.00 -0.58 1.33", "Ti -2.33 -1.34 -0.68", "Ti 0.71 -1.21 -0.63", "Ti 2.23 1.29 -0.74"], "nearest_slab_atoms_ang": ["Se 2.58 -0.62 -2.24", "Se 0.76 2.55 -2.24", "Se -0.82 -0.47 -2.42", "Se -2.47 -3.37 -2.38", "Se -4.16 -0.45 -2.38", "Se 4.08 2.36 -2.38", "Se 0.82 -3.33 -2.38", "Se -2.47 2.38 -2.38", "W 2.35 1.36 -4.03"]}, "reacted": {"shape": "three-dimensional", "distances_between_neighbours_ang": [2.31, 2.44, 2.74, 2.74, 2.86, 2.96, 3.12, 3.33], "each_atom's_nearest_in_the_slab_ang": ["Se 2.42, Se 2.51, Se 2.65", "Se 2.42, Se 2.45, Se 2.59", "Se 2.54, Se 2.55", "Se 2.64, W 2.71, W 2.74, Se 2.79, W 2.84", "Se 2.48, Se 2.58", "Se 2.46, Se 2.47"], "heights_over_the_clean_slab's_highest_atom_but_H_ang": [1.49, 1.5, 2.7, 0.29, 2.2, 1.66], "slab_bonds_parted": {"Se–W": 3}, "largest_move_of_a_slab_atom_but_H_ang": 2.93, "bader_charge_e": 4.85, "atoms'_Hirshfeld_moments_muB": [-0.5, -0.6, -0.5, 0.3, 1.5, 1.5], "moment_of_the_cell_muB": 2.0, "highest_filled_and_lowest_empty_level_on_the_mesh_from_the_vacuum_eV": [-3.89, -3.47], "distance_to_its_periodic_image_ang": 7.3, "atoms_from_its_middle_ang": ["Ti -0.08 1.95 -0.15", "Ti -1.73 -0.50 -0.14", "Ti 0.39 -0.60 1.06", "Ti 1.60 -2.55 -1.35", "Ti 2.63 -0.31 0.56", "Ti -2.82 2.00 0.02"], "nearest_slab_atoms_ang": ["Se -3.38 0.32 -1.70", "Se 0.31 -0.07 -1.43", "Se -1.56 3.37 -1.60", "Se 1.96 -2.59 1.26", "Se 3.33 0.37 -1.83", "Se -1.63 -2.52 -1.76", "Se 1.65 3.22 -1.71", "W 0.08 -3.38 -3.43", "W 3.24 -3.33 -3.41", "W 1.63 -0.63 -3.44", "Se -4.91 3.26 -1.65", "Se 0.06 -5.23 -1.68", "Se 3.26 -5.19 -1.67", "W -1.56 -0.50 -3.37", "W -0.05 2.26 -3.38", "Se 4.89 -2.41 -1.72", "W -3.23 2.32 -3.32"]}}, "states_in_HSE06+D3(BJ)": {"flat": {"moment_of_the_cell_muB": 2.0, "highest_filled_and_lowest_empty_level_on_the_mesh_from_the_vacuum_eV": [-3.46, -3.16]}, "heaped": {"moment_of_the_cell_muB": 2.0, "highest_filled_and_lowest_empty_level_on_the_mesh_from_the_vacuum_eV": [-3.47, -2.9]}, "clean slab": {"band_edges_from_the_vacuum_on_a_3x3_mesh_through_Gamma_eV": [-5.48, -3.44]}, "D3's_part_of_heaped_less_flat_which_can_jump_with_coordination_eV": 0.29}, "lone_adatom": {"binding_against_the_free_atom_eV": {"r²SCAN+rVV10": 1.54, "HSE06+D3(BJ)": 1.54}, "in_r²SCAN+rVV10": {"each_atom's_nearest_in_the_slab_ang": ["Se 2.54, Se 2.57, Se 2.58"], "heights_over_the_clean_slab's_highest_atom_but_H_ang": [1.68], "largest_move_of_a_slab_atom_but_H_ang": 0.13, "bader_charge_e": 0.81, "atoms'_Hirshfeld_moments_muB": [2.6], "moment_of_the_cell_muB": 4.0, "highest_filled_and_lowest_empty_level_on_the_mesh_from_the_vacuum_eV": [-3.73, -3.32]}}, "free_atom's_unpaired_electrons": {"r²SCAN+rVV10": 4.0, "PBEsol": 4.0, "rev-vdW-DF2": 3.5, "HSE06+D3(BJ)": 2.0}, "bulk_metal_cohesive_energy_eV": {"r²SCAN+rVV10": 4.87, "PBEsol": 5.82, "rev-vdW-DF2": 5.38}, "clean_slab_in_r²SCAN+rVV10": {"band_edges_from_the_vacuum_on_a_3x3_mesh_through_Gamma_eV": [-5.35, -3.64]}, "other_runs": "Those of the lone adatom, the clean slab and the other references are in this pair's record of two atoms, and each smaller cluster's in its own.", "notes_on_the_results": {"doubts": ["With 3, 5 and 6 Ti a reacted structure lies lower in r²SCAN+rVV10, so the intact ones that the energies use are only metastable.", "The program questioned the state or energy of the flat cluster in HSE06+D3(BJ) (unconfirmed_state) and the heaped cluster in r²SCAN+rVV10 (unconfirmed_state)."]}, "run_times": ["relaxations with a learned potential, and not DFT, 5 runs (54 atoms): 1 to 22 s each on one shared H100.", "search for a cluster's structures on the learned potential PET-MAD-S v1.6.0 (54 atoms): 331 s on 8 vCPUs (AMD EPYC).", "search for a cluster's structures on the learned potential PET-OMat-S v1.0.0 (54 atoms): 222 s on 8 vCPUs (AMD EPYC).", "r²SCAN+rVV10 points of a first look at a cluster, in the DFT code, 10 runs (54 atoms): 145 to 367 s each on 8 vCPUs (AMD EPYC).", "r²SCAN+rVV10 points of a first look at a cluster (first steps chosen on PET-MAD-S v1.6.0, corrected to them), in the DFT code, 6 runs (54 atoms): 249 to 668 s each on 8 vCPUs (AMD EPYC).", "r²SCAN+rVV10 points of a first look at a cluster (first steps chosen on PET-OMat-S v1.0.0, corrected to them), in the DFT code, 8 runs (54 atoms): 219 to 499 s each on 8 vCPUs (AMD EPYC, Intel Xeon).", "r²SCAN+rVV10 points that relax a cluster (first steps chosen on PET-MAD-S v1.6.0, corrected to them), in the DFT code, 2 runs (54 atoms): 277 to 361 s each on 8 vCPUs (AMD EPYC).", "r²SCAN+rVV10 points that relax a cluster, in the DFT code, 3 runs (54 atoms): 455 to 937 s each on 8 vCPUs (AMD EPYC).", "r²SCAN+rVV10 points that relax a cluster (first steps chosen on PET-OMat-S v1.0.0, corrected to them), in the DFT code, 3 runs (54 atoms): 264 to 399 s each on 8 vCPUs (AMD EPYC).", "r²SCAN+rVV10 points that relax a cluster, with the search for lower states (first steps chosen on PET-MAD-S v1.6.0, corrected to them), in the DFT code, 2 runs (54 atoms): 1,418 to 1,558 s each on 16 vCPUs (AMD EPYC).", "r²SCAN+rVV10 points that relax a cluster, with the search for lower states (first steps chosen on PET-OMat-S v1.0.0, corrected to them), in the DFT code, 2 runs (54 atoms): 1,225 to 2,847 s each on 16 vCPUs (AMD EPYC, Intel Xeon).", "PBEsol points that relax a cluster, with the search for lower states (first steps chosen on PET-MAD-S v1.6.0, corrected to them), in the DFT code, 2 runs (54 atoms): 454 to 534 s each on 16 vCPUs (AMD EPYC).", "rev-vdW-DF2 points that relax a cluster, with the search for lower states (first steps chosen on PET-MAD-S v1.6.0, corrected to them), in the DFT code, 2 runs (54 atoms): 512 to 632 s each on 16 vCPUs (AMD EPYC).", "HSE06+D3(BJ) single point of a cluster on its slab, with the search for lower states, in the DFT code, 2 runs (54 atoms): 196 to 259 s each on one H200.", "r²SCAN+rVV10 single points of a cluster lifted off its slab, with the search for lower states, in the DFT code, 2 runs (6 atoms): 654 to 1,088 s each on 8 vCPUs (AMD EPYC)."]}